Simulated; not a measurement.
{"reaction": "RuOF4 + HCl → Ru(OH)ClF4", "what": "Addition in the gas: the H–Cl bond of HCl adds across Ru=O, with Cl going to Ru.", "about": "One reaction of two uncharged molecules in the gas. The first is a precursor for atomic layer or chemical vapour deposition, a fragment of one or the product of its earlier exchanges, and the other a co-reactant, etchant, by-product or radical that it may meet. Such reactions run where doses overlap, and are only analogues of those on a surface. The reaction was listed by rule, so the same pair may react faster in another way, and its molecules may never have been made. Each is taken as a monomer, though some, such as BH3 and many of Al's, dimerise. Formulas show which atoms are joined, and no multiple bonds.", "method": {"program": "PySCF 2.15.1, in Gaussian basis sets with density fitting. Elements beyond Kr have scalar-relativistic core potentials, and lighter ones no relativity.", "search": "The learned potential OrbMol-v2 searched each molecule's shapes, conformers and spins. It sought the path from random guesses with the bonds half made, and by drawing the free molecules together, and followed each saddle down on both sides. Isomers of one complex are taken to interconvert freely.", "structures": "The lowest few forms of each molecule and the lowest path's saddles were relaxed in ωB97X-D3(BJ), in def2-TZVP with def2-SVP on C and H. So were that path's intermediates, and the reactants' complex and the deepest one where the potential binds them by over 34 kJ/mol, in one whole spin. That functional also gave the harmonic vibrations (by finite differences), the dipoles, the Mayer bond orders and the Hirshfeld charges, whose free atoms are spherical, spin-restricted Hartree–Fock ones.", "energies": "Single points on those structures in def2-TZVPD, with no counterpoise correction. ωB97M-V is the main method, and each molecule has the spin that is lowest in it. Open shells are unrestricted, and so is a singlet saddle, pair's complex or molecule with a partly filled d shell, where ωB97X-D3(BJ) finds that lower. Those states were tested for stability only in that functional, from which the others start. The d⁰ molecules of Cr, Ru and Os were tested too, unless a doubt says otherwise, but are taken as open shells only where all four functionals prefer that by 8 kJ/mol or more, since exact exchange favours it. Other singlet molecules are restricted and untested. r²SCAN has no exact exchange, and usually puts barriers too low. Spin–orbit coupling is left out, but for the levels of free O, OH and halogen atoms, which are from separate first-order PBE0 runs in our DFT code.", "thermal_terms": "Ideal gases at 1 bar, of rigid rotors with unscaled harmonic vibrations, each in one conformer. The entropy of modes under about 100 cm⁻¹ is damped by Grimme's formula. All the methods share these terms.", "rates": "Transition-state theory from the free reactants over each saddle, with Eckart's tunnelling. That is in series with their meeting, as hard spheres 5 Å across, and with the products' parting, by detailed balance with such a meeting (or for a single product, with its falling apart at kT/h). They're forward rates, in the limit of high pressure, with any complex in a steady state. An error of 10 kJ/mol changes one eightfold at 300 °C. The shared entropies' error can be tenfold too, and isn't in the spread."}, "known_errors": ["Against measurements on small molecules, ωB97M-V missed three of our five marks. Its reaction enthalpies are off by 7 kJ/mol on average (8%) in 27 cases with no transition metal, which passed, and by 20 (24%) in 14 with one, which missed. Its 16 rates of abstraction are off threefold on average, which passed. Its 12 other rates are off twentyfold, and their changes between like cases by 106%, which missed. The worst are its only two of transition metals: Ti(NMe2)4 with NH3 is ten million times too slow, for no known reason, and Fe(CO)4 with H2, which changes spin, 20,000 times too fast. Its 20 activation energies are off by 7 kJ/mol (42%), which missed. In that order CCSD(T), which lacks that Ti case, is off by 6%, 16%, elevenfold, eightfold and 21%. Four more cases have no calculated rate. Nearly all the rates are of silanes and germanes, and none is of Mo, W, Ru, Rh or Ir, nor of an exchange between centres, a silylation, an addition to an oxo or a transfer of O.", "In 47 random cases with a rate, most of them small, a separate search from other random starts gave one over ten times higher in 1 (2%), by 300,000 times, and over ten times lower in 2.", "DFT refines only the potential's lowest saddle for a stage, unless that fails. "], "molecules": {"RuOF4": {"spin": "singlet", "other_spins_over_it_kJ_mol": {"triplet": {"ωB97M-V": 39.7, "PW6B95-D3(BJ)": 29.9, "PBE0-D3(BJ)": 22.1, "r²SCAN-D4": 12.0}}, "charges_e": ["Ru +1.00"], "dipole_D": 2.36, "symmetry_number": 4}, "HCl": {"spin": "singlet", "reacting_bonds": ["H–Cl 1.28 Å, order 0.99"], "dipole_D": 1.26, "symmetry_number": 1}, "Ru(OH)ClF4": {"spin": "triplet", "reacting_bonds": ["Ru–Cl 2.34 Å, order 0.74", "H–O 0.98 Å, order 0.93"], "charges_e": ["Ru +0.88"], "dipole_D": 3.08, "symmetry_number": 1}}, "the_parted_bond_in_the_product": "H–Cl 2.61 Å, order 0.00", "reaction_enthalpy_at_298_K_kJ_mol": {"ωB97M-V": 47.3, "PW6B95-D3(BJ)": 35.3, "PBE0-D3(BJ)": 26.3, "r²SCAN-D4": 18.6, "range": "28.7 kJ/mol, 90% of their mean size", "signs": "agree"}, "of_which_zero_point_kJ_mol": 11.0, "reaction_entropy_at_298_K_J_mol_K": -115.0, "ωB97M-V_reaction_free_energy_at_1_bar_kJ_mol": {"100 °C": 90.2, "200 °C": 101.4, "300 °C": 112.4, "400 °C": 123.2}, "paths": [{"whole_spin": "singlet", "tries": 192, "path": "The lowest found. A lower one may exist.", "stages": [{"saddle_between": "the reactants' complex and the product, by descents in DFT", "imaginary_mode_cm-1": "1200i", "enthalpy_over_the_free_reactants_at_298_K_kJ_mol": {"ωB97M-V": 160.3, "PW6B95-D3(BJ)": 139.2, "PBE0-D3(BJ)": 126.5, "r²SCAN-D4": 95.2, "range": "65.1 kJ/mol, 50% of their mean size", "signs": "agree"}, "of_which_zero_point_kJ_mol": -2.2, "entropy_at_298_K_J_mol_K": -134.7, "parting": ["H–Cl 1.65 Å, order 0.40"], "forming": ["Ru–Cl 2.46 Å, order 0.79", "H–O 1.14 Å, order 0.52"], "charge_on_the_first_reactants_atoms_e": -0.04, "spin_on_them": 0.0, "structure_Å": "Ru 0.00 0.00 0.00; F -1.52 -1.01 -0.26; F -0.47 0.11 1.74; F -0.95 1.39 -0.64; F 1.33 1.23 0.37; O 1.09 -1.31 -0.25; Cl 0.59 -0.09 -2.39; H 1.25 -1.21 -1.37"}]}, {"whole_spin": "triplet", "tries": 192, "path": "The lowest found. A lower one may exist.", "stages": [{"saddle_between": "the reactants' complex and the product, by descents in DFT", "imaginary_mode_cm-1": "962i", "enthalpy_over_the_free_reactants_at_298_K_kJ_mol": {"ωB97M-V": 122.7, "PW6B95-D3(BJ)": 114.6, "PBE0-D3(BJ)": 95.4, "r²SCAN-D4": 75.1, "range": "47.6 kJ/mol, 47% of their mean size", "signs": "agree"}, "of_which_zero_point_kJ_mol": -5.3, "entropy_at_298_K_J_mol_K": -125.1, "parting": ["H–Cl 1.47 Å, order 0.61"], "forming": ["Ru–Cl 2.43 Å, order 0.69", "H–O 1.38 Å, order 0.29"], "charge_on_the_first_reactants_atoms_e": -0.1, "spin_on_them": 1.99, "structure_Å": "Ru 0.00 0.00 0.00; F 1.45 1.09 0.26; F -0.34 -0.06 1.77; F -1.03 1.46 -0.35; F -1.43 -1.09 -0.37; O 1.14 -1.51 0.00; Cl 0.72 -0.28 -2.31; H 1.25 -1.26 -1.35"}]}], "rates": {"whole_spin": "triplet", "°C": [100, 200, 300, 400], "log10_rate_constant_cm3_per_molecule_and_s": {"ωB97M-V": [-29.8, -26.1, -23.6, -21.8], "PW6B95-D3(BJ)": [-28.7, -25.2, -22.8, -21.2], "PBE0-D3(BJ)": [-26.0, -23.1, -21.1, -19.7], "r²SCAN-D4": [-23.2, -20.8, -19.2, -18.1], "range": [6.6, 5.3, 4.4, 3.7]}, "ωB97M-V_log10_chance_per_collision": [-20.4, -16.7, -14.3, -12.5], "ωB97M-V_limited_at_300_°C_by": "a saddle", "ωB97M-V_tunnelling_factor_at_the_highest_saddle": [1.9, 1.5, 1.3, 1.2]}, "doubts": ["A single product has to lose its energy in collisions, so at a reactor's low pressure the rate can be far lower, or the product may fall apart in another way.", "Some of these results are doubtful; see the notes after them."], "notes_on_the_results": {"doubts": ["Ru(OH)ClF4 mixes spins (⟨S²⟩ is 3.02 in ωB97M-V, for 2), so one determinant describes it poorly, and nothing was projected out.", "The singlet saddle has a second imaginary mode, of 83i cm⁻¹, which is counted as real. A lower structure may lie near.", "The singlet saddle mixes spins (⟨S²⟩ is 0.60 in ωB97M-V, for 0), so one determinant describes it poorly, and nothing was projected out.", "The triplet saddle mixes spins (⟨S²⟩ is 2.81 in ωB97M-V, for 2), so one determinant describes it poorly, and nothing was projected out.", "The rate is the triplet path's, which the reactants in their lowest spins can reach only by a change of spin. That crossing wasn't calculated, and can make it far slower.", "The singlet path, which the reactants enter with no crossing, gives a log10 rate constant of -27.6 at 300 °C in ωB97M-V, which is what would remain if they never crossed on the way in."]}, "run_times": ["search over shapes, conformers and spins, with the learned potential OrbMol-v2, 3 runs (2 to 8 atoms): 10 to 48 s each on 4 vCPUs (AMD EPYC, Intel Xeon).", "ωB97X-D3(BJ) relaxations and vibrations, and single points in four functionals, in PySCF, 2 runs (6 to 8 atoms): 3,253 to 5,774 s each on 16 vCPUs (AMD EPYC).", "ωB97X-D3(BJ) relaxations and vibrations, and single points in four functionals, in PySCF (2 atoms): 8 s on 4 vCPUs (AMD EPYC).", "search for a reaction's path, with the learned potential OrbMol-v2, 4 runs (8 atoms): 129 to 236 s each on 16 vCPUs (AMD EPYC).", "ωB97X-D3(BJ) saddle search and vibrations, and single points in four functionals, in PySCF, 2 runs (8 atoms): 1,765 to 4,207 s each on 8 vCPUs (AMD EPYC)."]}